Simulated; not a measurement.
{"formula": "NiV2S5", "space_group": "Cmcm", "property": "a calculation that gave no result", "of": {"calculation": "magnetocrystalline anisotropy", "settings": {"functional": "r2SCAN", "self-consistent": false}}, "method": {"name": "magnetocrystalline anisotropy, for the crystal as relaxed in r²SCAN+rVV10", "program": "dft"}, "caution": "The crystal's structure or ground state is in some doubt; see the notes after the results.", "structure": {"cell": {"a": 3.205, "b": 12.028, "c": 14.551}, "sites": [["Ni", "4c", 0, 0.191, 0.25], ["V", "8f", 0, 0.2811, 0.607], ["S", "4c", 0, 0.8137, 0.25], ["S", "8f", 0, 0.0824, 0.1327], ["S", "8f", 0, 0.3467, 0.0498]], "relaxed_in": "r²SCAN+rVV10", "starting_structure": "a guess, made by putting other elements into another crystal's structure, and relaxing or resizing it with learned potentials"}, "ground_state": {"method": "r²SCAN+rVV10", "program": "dft", "energy_above_hull_meV_per_atom": 103, "magnetic_order": "antiferromagnetic"}, "notes_on_the_results": {"notes": ["The anisotropy is not settled, since the spins' response to spin–orbit coupling comes out unstable. An unstable response may be the method's fault, or the calculated collinear order may be no minimum.", "The remaining notes are on the crystal's structure and ground state.", "DFT often gives a metal weak moments that the real one lacks, so this one's may not be real.", "The ground state's bands, in r²SCAN+rVV10, touch or overlap only slightly, and that functional can close a real gap."]}, "run_times": {"this_calculation": ["r²SCAN single point with force-theorem magnetic anisotropy, stopped by an error, 3 runs (16 atoms, 160 k-points, spin-polarised): 2.0 to 7.1 min each on 16 vCPUs (AMD EPYC), summing to 11 min."]}}